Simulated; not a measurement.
{"material": "C2/c LaNbO₄(110) on Fm-3m Rb₂O(100)", "family": "junctions of semiconductors and insulators", "design": {"substrate": "Rb2O", "film": "LaNbO4", "fit": 1}, "method": "One abrupt interface between two stoichiometric slabs in vacuum, at 0 K, with the film strained to the substrate. Indices are on the axes of each space group's standard setting. Each crystal was relaxed beforehand in r²SCAN+rVV10 in VASP. The learned potential PET-MAD ranked its faces and endings, and with D3 chose the arrangement, and but for magnetic metals and some other magnets set the film's thinning and inner displacements and each slab's far face, which DFT holds as they are. r²SCAN+rVV10 in our DFT code (PAW, 480 eV, dipole correction) relaxed up to 6 Å on each side of the interface, and the same atoms of each slab alone, for up to three pairs of endings. The values are those of the pair with the highest work of separation less the cost of its two cuts, which is the potential's less what the bare slabs gain in DFT. Band edges are those of the unstrained bulk crystals in HSE06, plus any spin–orbit shift from r²SCAN in VASP, lined up by the atoms' potentials in each slab's middle, and followed to the interface along any field there.", "check_against_measurements": {"summary": "The valence offsets were compared with published measurements on 103 pairs, whatever face was measured, and the conduction offsets on 40, many of them derived from measured gaps. They were 0.91 and 0.93 eV off (root mean square). Half of the valence offsets were within 0.38 eV, but 19 missed by over 1 eV, and the worst by 3.9 eV. Sorted afterwards, those with a face that is said to be made neutral by a partly filled plane, or with a warning of a field, did no better than predicting no change, and those with a gap of over 6 eV were about 1.2 eV off. The work and the dipole are unchecked. About a fifth of the library was added after this comparison: most of its magnets, ordered alloys and semimetals, every crystal of over 24 atoms, and those with Pr, Nd or a noble gas.", "properties": {"valence offset": {"bar": "missed, with a mean error in a change of 0.92 eV, against a bar of 0.35 and 1.76 for predicting no change", "least_change_taken_as_resolved": "0.95 eV"}, "conduction offset": {"bar": "missed, with a mean error in a change of 0.70 eV, against a bar of 0.35 and 1.42 for predicting no change", "least_change_taken_as_resolved": "0.95 eV"}}}, "known_limit": "Our DFT code often warns that a k-mesh, which is shifted off Γ, lacks the crystal's symmetry. For 107 bulk crystals with that warning, the HSE06 gaps were within 0.1 eV of VASP's. Its effect on the slabs is untested.", "warnings": ["Nothing tests how far the two crystals would react in time, or whether this interface could be grown. Other faces, endings or oxygen contents can give very different values."], "caution": "Some of these results are doubtful; see the notes after them.", "substrate": {"formula": "Rb2O", "space_group": "Fm-3m", "lattice_lengths_A": [6.706, 6.706, 6.706], "face": "(100)", "cells_in_the_ending": 1, "outer_planes_before_relaxing": "Rb, O at 1.7 Å (the cut goes through a plane of Rb₂, and leaves it partly filled, with Rb)", "on_the_relaxed_bare_face": "each element's outermost atom lies at a depth of 0.0 Å for Rb and 1.4 Å for O", "hse06_gap_eV": 2.75, "r2scan_rvv10_gap_without_spin_orbit_coupling_eV": 1.77, "spin_orbit_coupling_included": true, "bare_ionisation_energy_eV": 2.14, "bare_electron_affinity_eV": -0.61}, "film": {"formula": "LaNbO4", "space_group": "C2/c", "lattice_lengths_A": [7.321, 11.467, 5.193], "face": "(110)", "cells_in_the_ending": 1, "outer_planes_before_relaxing": "LaO, O at 0.5 Å, O at 0.8 Å, NbO at 1.4 Å", "on_the_relaxed_bare_face": "each element's outermost atom lies at a depth of 0.0 Å for O, 0.3 Å for La and 1.2 Å for Nb", "note": "The lattice lengths are the unstrained crystal's, and the bare levels the strained film's.", "hse06_gap_eV": 5.26, "r2scan_rvv10_gap_without_spin_orbit_coupling_eV": 4.21, "spin_orbit_coupling_included": true, "bare_ionisation_energy_eV": 6.19, "bare_electron_affinity_eV": 0.93}, "fit": "2 cells of LaNbO₄(110) on 3 of Rb₂O(100), with [1-10] along [001], in 67.5 Å² and 150 atoms; the film is strained by +3.8% and −1.7% in the plane and −0.5% along its normal", "values": {"valence_offset_eV": -1.49, "conduction_offset_eV": 1.02, "work_of_separation_J_per_m2": 1.51, "shortest_distance_across_A": 2.2, "interface_dipole_eV": 2.56, "alignment": "straddling (type I), with the lower conduction edge in Rb₂O and the higher valence edge in Rb₂O"}, "standard_errors": {}, "definitions": {"valence_offset_eV": "The film's valence edge less the substrate's.", "conduction_offset_eV": "The film's conduction edge less the substrate's.", "work_of_separation_J_per_m2": "The energy to part the interface into two relaxed slabs, with the film still strained.", "shortest_distance_across_A": "The shortest distance between an atom of the substrate and one of the film.", "interface_dipole_eV": "How far joining raises the film's levels against the substrate's, from where a common vacuum level puts them."}, "search": ["the learned potential PET-MAD, with D3's dispersion, relaxed 32 placings, and has a work of separation of 1.55 J/m² for this one", "Rb₂O ends, before relaxing and in one cell of its face, in Rb, O at 1.7 Å (the cut goes through a plane of Rb₂, and leaves it partly filled, with Rb)", "LaNbO₄ ends, before relaxing and in one cell of its face, in LaO, O at 0.5 Å, O at 0.8 Å, NbO at 1.4 Å"], "other_endings": [], "bonding": "shortest distance across 2.20 Å (La–O, the film's atom first); contacts within 1.17 times their covalent radii and 0.7 Å of both atoms' shortest: La–O 3.0 per nm² at 2.20–2.22 Å, O–Rb 16.3 per nm² at 2.63–3.27 Å, Nb–Rb 1.5 per nm² at 3.44 Å", "structure": {"cell_A": [[4.742, 4.742, 0.0], [-9.483, 4.742, 0.0], [0.0, 0.0, 53.76]], "symbols": "Rb O Rb Rb O Rb Rb O Rb Rb O Rb Rb O Rb Rb O Rb Rb O Rb Rb O Rb Rb O Rb Rb O Rb Rb O Rb Rb O Rb Rb O Rb Rb O Rb Rb O Rb Rb O Rb Rb O Rb Rb O Rb La O O O Nb O O Nb O O O La La O O O Nb O O Nb O O O La La O O O Nb O O Nb O O O La La O O O Nb O O Nb O O O La La O O O Nb O O Nb O O O La La O O O Nb O O Nb O O O La La O O O Nb O O Nb O O O La La O O O Nb O O Nb O O O La", "substrate_atoms": 54, "positions_from_the_learned_potential_A": [[-2.35, 4.76, 7.07], [-2.38, 7.13, 8.55], [-4.75, 7.12, 9.93], [-2.37, 4.75, 10.38], [-4.75, 4.74, 11.92], [-2.37, 4.74, 13.56], [-4.74, 7.11, 13.56], [-2.37, 7.11, 15.24], [-4.74, 7.11, 16.92], [-2.37, 4.74, 16.92], [-4.74, 4.74, 18.59], [-2.37, 4.74, 20.27], [-4.74, 7.11, 20.27], [-2.27, 6.98, 22.06], [-4.82, 7.23, 23.48], [-2.1, 4.87, 23.93], [-4.77, 5.43, 25.91], [3.16, 3.22, 26.44], [-7.1, 4.76, 7.07], [2.36, 2.38, 8.55], [-0.01, 2.37, 9.93], [-7.12, 4.75, 10.38], [4.74, 4.74, 11.92], [-7.11, 4.74, 13.56], [-0.0, 2.37, 13.56], [-7.11, 7.11, 15.24], [-0.0, 2.37, 16.92], [-7.11, 4.74, 16.92], [0.0, 0.0, 18.59], [-7.11, 4.74, 20.27], [0.0, 2.37, 20.27], [2.35, 2.43, 21.69], [0.2, 2.2, 23.49], [-7.63, 4.67, 25.57], [4.14, 4.77, 24.61], [-1.67, 1.83, 26.22], [2.39, 4.76, 7.07], [-2.38, 2.38, 8.55], [-4.75, 2.37, 9.93], [2.37, 4.75, 10.38], [-0.01, 4.74, 11.92], [2.37, 4.74, 13.56], [0.0, 7.11, 13.56], [-2.37, 2.37, 15.24], [0.0, 7.11, 16.92], [2.37, 4.74, 16.92], [-0.0, 4.74, 18.59], [2.37, 4.74, 20.27], [-4.74, 2.37, 20.27], [-2.65, 2.74, 22.24], [-5.15, 3.72, 23.2], [1.81, 5.03, 23.48], [0.19, 4.03, 26.01], [-0.63, 6.93, 26.57], [-2.99, 4.43, 46.39], [-3.63, 6.82, 46.69], [-4.5, 2.69, 46.31], [-6.72, 4.64, 45.77], [0.61, 5.77, 45.53], [-1.18, 5.22, 45.13], [-4.08, 4.98, 44.48], [-5.85, 4.37, 44.15], [-3.22, 7.98, 43.83], [-5.4, 2.75, 43.27], [-6.62, 5.6, 43.01], [-2.3, 5.76, 42.93], [-3.65, 2.26, 41.64], [-4.12, 4.81, 41.57], [-0.66, 5.29, 41.17], [-2.78, 7.1, 40.83], [-4.88, 5.99, 40.36], [-6.55, 5.23, 40.08], [-4.79, 2.77, 39.54], [-1.71, 6.75, 39.26], [-3.82, 5.64, 38.79], [-1.19, 5.08, 38.45], [-2.48, 7.93, 38.05], [-2.95, 3.36, 37.98], [-4.25, 6.98, 36.68], [-4.71, 2.41, 36.6], [-6.0, 5.26, 36.2], [-3.37, 4.7, 35.86], [-5.48, 3.59, 35.39], [-2.41, 7.58, 35.12], [-0.65, 5.12, 34.58], [-2.31, 4.35, 34.3], [-4.41, 3.24, 33.83], [-6.52, 5.06, 33.48], [-3.07, 5.53, 33.09], [-3.56, 8.09, 33.02], [-4.94, 4.63, 31.69], [-0.55, 4.71, 31.7], [-1.86, 7.6, 31.37], [-4.02, 2.39, 30.99], [-1.41, 5.93, 30.62], [-3.09, 5.3, 30.17], [-6.13, 4.98, 29.37], [-7.93, 4.51, 29.02], [-0.49, 5.82, 28.98], [-2.82, 7.77, 27.88], [-3.47, 3.28, 28.06], [-4.22, 5.7, 28.0], [1.75, 2.06, 46.39], [1.12, 4.45, 46.69], [0.24, 0.31, 46.31], [-1.97, 2.27, 45.77], [-4.14, 8.14, 45.53], [-5.92, 7.6, 45.13], [0.66, 2.6, 44.48], [-1.1, 2.0, 44.15], [1.52, 5.61, 43.83], [-0.66, 0.38, 43.27], [-1.88, 3.23, 43.01], [2.44, 3.39, 42.93], [-8.39, 4.63, 41.64], [0.62, 2.44, 41.57], [-5.41, 7.66, 41.17], [1.97, 4.73, 40.83], [-0.14, 3.62, 40.36], [-1.81, 2.86, 40.08], [-0.05, 0.4, 39.54], [3.03, 4.38, 39.26], [0.92, 3.27, 38.79], [-5.93, 7.45, 38.45], [2.27, 5.56, 38.05], [-7.69, 5.73, 37.98], [0.5, 4.61, 36.68], [0.03, 0.04, 36.6], [-1.26, 2.89, 36.2], [1.37, 2.33, 35.86], [-0.74, 1.22, 35.39], [2.34, 5.21, 35.12], [-5.39, 7.49, 34.58], [-7.05, 6.72, 34.3], [0.33, 0.87, 33.83], [-1.78, 2.68, 33.48], [1.67, 3.16, 33.09], [1.21, 5.73, 33.05], [-0.09, 2.2, 31.72], [-5.34, 7.13, 31.66], [2.85, 5.28, 31.26], [-8.76, 4.72, 30.78], [3.37, 3.6, 30.48], [1.7, 2.89, 30.14], [-1.28, 2.77, 29.66], [-2.99, 2.1, 29.39], [-5.15, 8.03, 28.9], [2.13, 5.25, 28.48], [0.99, 1.1, 27.88], [0.39, 3.66, 28.18]], "relaxed_positions_A": [[-2.35, 4.76, 7.07], [-2.38, 7.13, 8.55], [-4.75, 7.12, 9.93], [-2.37, 4.75, 10.38], [-4.75, 4.74, 11.92], [-2.37, 4.74, 13.56], [-4.74, 7.11, 13.56], [-2.37, 7.11, 15.24], [-4.74, 7.11, 16.92], [-2.37, 4.74, 16.92], [-4.74, 4.74, 18.59], [-2.37, 4.74, 20.27], [-4.74, 7.11, 20.27], [-2.27, 6.97, 22.04], [-4.85, 7.17, 23.46], [-2.1, 4.88, 23.97], [-4.74, 5.41, 25.88], [3.13, 3.17, 26.43], [-7.1, 4.76, 7.07], [2.36, 2.38, 8.55], [-0.01, 2.37, 9.93], [-7.12, 4.75, 10.38], [4.74, 4.74, 11.92], [-7.11, 4.74, 13.56], [0.0, 2.37, 13.56], [-7.11, 7.11, 15.24], [0.0, 2.37, 16.92], [-7.11, 4.74, 16.92], [0.0, 0.0, 18.59], [-7.11, 4.74, 20.27], [0.0, 2.37, 20.27], [2.33, 2.44, 21.68], [0.13, 2.2, 23.46], [-7.64, 4.62, 25.52], [4.14, 4.73, 24.58], [-1.61, 1.79, 26.25], [2.39, 4.76, 7.07], [-2.38, 2.38, 8.55], [-4.75, 2.37, 9.93], [2.37, 4.75, 10.38], [-0.01, 4.74, 11.92], [2.37, 4.74, 13.56], [0.0, 7.11, 13.56], [-2.37, 2.37, 15.24], [0.0, 7.11, 16.92], [2.37, 4.74, 16.92], [0.0, 4.74, 18.59], [2.37, 4.74, 20.27], [-4.74, 2.37, 20.27], [-2.62, 2.72, 22.24], [-5.12, 3.68, 23.22], [1.79, 4.98, 23.48], [0.18, 4.04, 25.98], [-0.61, 6.97, 26.55], [-2.99, 4.44, 46.38], [-3.63, 6.82, 46.68], [-4.5, 2.69, 46.3], [-6.72, 4.65, 45.76], [0.61, 5.78, 45.53], [-1.18, 5.23, 45.13], [-4.08, 4.98, 44.48], [-5.85, 4.38, 44.14], [-3.22, 7.99, 43.83], [-5.4, 2.76, 43.26], [-6.62, 5.61, 43.0], [-2.3, 5.76, 42.92], [-3.65, 2.27, 41.63], [-4.12, 4.81, 41.56], [-0.66, 5.29, 41.16], [-2.78, 7.1, 40.82], [-4.88, 5.99, 40.35], [-6.55, 5.24, 40.07], [-4.79, 2.78, 39.53], [-1.71, 6.75, 39.25], [-3.82, 5.64, 38.79], [-1.19, 5.09, 38.44], [-2.48, 7.94, 38.05], [-2.95, 3.37, 37.97], [-4.25, 6.98, 36.67], [-4.71, 2.42, 36.59], [-6.0, 5.27, 36.2], [-3.37, 4.71, 35.85], [-5.48, 3.6, 35.39], [-2.41, 7.58, 35.11], [-0.65, 5.12, 34.57], [-2.31, 4.36, 34.29], [-4.41, 3.25, 33.82], [-6.52, 5.06, 33.48], [-3.07, 5.54, 33.08], [-3.57, 8.1, 33.0], [-4.94, 4.63, 31.67], [-0.56, 4.72, 31.7], [-1.88, 7.61, 31.34], [-4.03, 2.4, 30.97], [-1.4, 5.94, 30.6], [-3.08, 5.28, 30.15], [-6.13, 5.0, 29.37], [-7.93, 4.52, 29.0], [-0.48, 5.84, 28.96], [-2.8, 7.77, 27.89], [-3.45, 3.27, 28.03], [-4.22, 5.7, 27.99], [1.75, 2.07, 46.38], [1.11, 4.45, 46.68], [0.24, 0.32, 46.3], [-1.97, 2.28, 45.76], [-4.14, 8.15, 45.53], [-5.92, 7.6, 45.13], [0.66, 2.61, 44.48], [-1.1, 2.01, 44.14], [1.52, 5.62, 43.83], [-0.66, 0.39, 43.26], [-1.88, 3.24, 43.0], [2.44, 3.39, 42.92], [-8.39, 4.64, 41.63], [0.62, 2.44, 41.56], [-5.41, 7.66, 41.16], [1.97, 4.73, 40.82], [-0.14, 3.62, 40.35], [-1.81, 2.87, 40.07], [-0.05, 0.41, 39.53], [3.03, 4.38, 39.25], [0.92, 3.27, 38.79], [-5.93, 7.46, 38.44], [2.27, 5.56, 38.05], [-7.69, 5.74, 37.97], [0.5, 4.61, 36.67], [0.03, 0.05, 36.59], [-1.26, 2.9, 36.2], [1.37, 2.34, 35.85], [-0.74, 1.23, 35.39], [2.34, 5.21, 35.11], [-5.39, 7.5, 34.57], [-7.05, 6.73, 34.29], [0.33, 0.88, 33.82], [-1.78, 2.69, 33.48], [1.67, 3.17, 33.08], [1.2, 5.74, 33.03], [-0.1, 2.21, 31.7], [-5.35, 7.14, 31.64], [2.84, 5.29, 31.25], [-8.78, 4.74, 30.76], [3.38, 3.62, 30.45], [1.71, 2.88, 30.11], [-1.28, 2.78, 29.64], [-3.0, 2.1, 29.38], [-5.15, 8.06, 28.86], [2.15, 5.23, 28.49], [1.02, 1.1, 27.84], [0.39, 3.67, 28.16]], "largest_force_eV_per_A": 0.071}, "notes_on_the_results": {"warnings": ["Alone, the slab of Rb₂O has states deep in its gap, as a face that isn't fully reconstructed does. Its bare levels, the dipole and the work may therefore be far from a real surface's, and so may the line-up where the crystals hardly bond.", "The joined cell has rearranged, moving an atom of Rb in Rb₂O by 2.0 Å, and another search could end elsewhere.", "The crystals have begun to react or mix, and the values include that. These atoms have lost at least half of their shortest bonds to their own crystal, and are bonded to the other: 1 Rb of Rb₂O (from O to O)."]}, "run_times": ["structure search with the learned potential PET-MAD and D3 (150 atoms): 421 s on 16 vCPUs (Intel Xeon).", "r²SCAN+rVV10 potentials and edges of a bulk crystal in our DFT code, 2 runs (3 to 12 atoms): 7 to 9 s each on 16 vCPUs (AMD EPYC, Intel Xeon).", "HSE06 band edges of a bulk crystal in our DFT code, 2 runs (3 to 12 atoms): 5 to 18 s each on 16 vCPUs (AMD EPYC, Intel Xeon).", "r²SCAN+rVV10 relaxation of a slab in our DFT code, 2 runs (54 to 150 atoms): 129 to 1,966 s each on 16 vCPUs (AMD EPYC).", "r²SCAN+rVV10 single point of a slab in our DFT code, 2 runs (54 to 150 atoms): 77 to 1,239 s each on 16 vCPUs (AMD EPYC).", "r²SCAN+rVV10 relaxation of a slab in our DFT code (96 atoms): 125 s on 16 vCPUs (Intel Xeon).", "r²SCAN+rVV10 single point of a slab in our DFT code (96 atoms): 52 s on 16 vCPUs (Intel Xeon)."]}